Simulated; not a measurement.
{"formula": "CaGe2P2", "space_group": "P4_2mc", "property": "band gap", "method": {"name": "HSE06, without phonons or spin–orbit coupling, but for the values that name the coupling", "program": "dft", "known_error": "In our tests on 27 semiconductors to which it gave under 1 eV, HSE06 missed the measured gap by 0.2 eV on average."}, "notes": ["HSE06's band edges were sought on its k-mesh, at points where the ground state's bands lie at or near their edges, and where its own levels pointed to a narrower gap. So a place that symmetry doesn't fix is usually taken from those bands, and is only rough.", "Coordinates of k are in the reciprocal axes of the conventional cell."], "structure": {"cell": {"a": 7.413, "c": 8.139}, "sites": [["Ca", "2a", 0, 0, 0], ["Ca", "2c", 0, 0.5, 0.0409], ["Ge", "4e", 0.165, 0.5, 0.6284], ["Ge", "4e", 0.3284, 0.5, 0.3721], ["P", "8f", 0.2263, 0.2361, 0.7673]], "relaxed_in": "r²SCAN", "starting_structure": "a guess, made by putting other elements into another crystal's structure, and relaxing or resizing it with learned potentials"}, "values": {"band_gap_eV": 0.81, "gap_type": "indirect", "valence_top_at": "Γ", "conduction_bottom_at": "near k = (0.5, 0, 0.43)", "least_direct_gap_eV": 1.0, "least_direct_gap_at": "Γ", "band_gap_with_spin_orbit_eV": 0.81}, "ground_state": {"method": "r²SCAN", "program": "dft", "energy_above_hull_meV_per_atom": 94, "band_gap_eV": 0.46, "magnetic_order": "none"}, "notes_on_the_results": {"notes": ["Spin–orbit coupling doesn't change the gap in r²SCAN on this structure, and so is taken not to change HSE06's."]}, "run_times": {"this_property": ["HSE06 single point with band energies (20 atoms, 32 k-points, bands at 3 k-points): 42 s on 16 vCPUs (AMD EPYC).", "r²SCAN+SOC single point with band energies (20 atoms, 36 k-points, with a search for the band edges over many further k-points): 2.1 min on 16 vCPUs (AMD EPYC).", "Together these used 45 vCPU-minutes.", "Of these, the runs added for a study of the band edges with spin–orbit coupling (methods run: r²SCAN+SOC) used 34 vCPU-minutes.", "A calculation may also rest on runs that weren't added for it."]}}